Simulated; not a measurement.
{"reaction": "RhCl(CO)2 + N2O → RhOCl(CO)2 + N2", "what": "Oxidation in the gas: N2O gives its O to the metal.", "about": "One reaction of two uncharged molecules in the gas. The first is a precursor for atomic layer or chemical vapour deposition, a fragment of one or the product of its earlier exchanges, and the other a co-reactant, etchant, by-product or radical that it may meet. Such reactions run where doses overlap, and are only analogues of those on a surface. The reaction was listed by rule, so the same pair may react faster in another way, and its molecules may never have been made. Each is taken as a monomer, though some, such as BH3 and many of Al's, dimerise. Formulas show which atoms are joined, and no multiple bonds.", "method": {"program": "PySCF 2.15.1, in Gaussian basis sets with density fitting. Elements beyond Kr have scalar-relativistic core potentials, and lighter ones no relativity.", "search": "The learned potential OrbMol-v2 searched each molecule's shapes, conformers and spins. It sought the path from random guesses with the bonds half made, and by drawing the free molecules together, and followed each saddle down on both sides. Isomers of one complex are taken to interconvert freely.", "structures": "The lowest few forms of each molecule and the lowest path's saddles were relaxed in ωB97X-D3(BJ), in def2-TZVP with def2-SVP on C and H. So were that path's intermediates, and the reactants' complex and the deepest one where the potential binds them by over 34 kJ/mol, in one whole spin. That functional also gave the harmonic vibrations (by finite differences), the dipoles, the Mayer bond orders and the Hirshfeld charges, whose free atoms are spherical, spin-restricted Hartree–Fock ones.", "energies": "Single points on those structures in def2-TZVPD, with no counterpoise correction. ωB97M-V is the main method, and each molecule has the spin that is lowest in it. Open shells are unrestricted, and so is a singlet saddle, pair's complex or molecule with a partly filled d shell, where ωB97X-D3(BJ) finds that lower. Those states were tested for stability only in that functional, from which the others start. The d⁰ molecules of Cr, Ru and Os were tested too, unless a doubt says otherwise, but are taken as open shells only where all four functionals prefer that by 8 kJ/mol or more, since exact exchange favours it. Other singlet molecules are restricted and untested. r²SCAN has no exact exchange, and usually puts barriers too low. Spin–orbit coupling is left out, but for the levels of free O, OH and halogen atoms, which are from separate first-order PBE0 runs in our DFT code.", "CCSD(T)": "On restricted Hartree–Fock orbitals with a frozen core, in def2-TZVPP, plus MP2's change on going to def2-QZVPP. It isn't extrapolated to a complete basis. Transition metals' outer s and p shells, and the d shells of Ga to Br and In to I, are correlated in these valence bases with no counterpoise correction, which overbinds their saddles and complexes (by up to 26 kJ/mol, or 39%, in a few tests in MP2).", "thermal_terms": "Ideal gases at 1 bar, of rigid rotors with unscaled harmonic vibrations, each in one conformer. The entropy of modes under about 100 cm⁻¹ is damped by Grimme's formula. All the methods share these terms.", "rates": "Transition-state theory from the free reactants over each saddle, with Eckart's tunnelling. That is in series with their meeting, as hard spheres 5 Å across, and with the products' parting, by detailed balance with such a meeting (or for a single product, with its falling apart at kT/h). They're forward rates, in the limit of high pressure, with any complex in a steady state. An error of 10 kJ/mol changes one eightfold at 300 °C. The shared entropies' error can be tenfold too, and isn't in the spread."}, "known_errors": ["Against measurements on small molecules, ωB97M-V missed three of our five marks. Its reaction enthalpies are off by 7 kJ/mol on average (8%) in 27 cases with no transition metal, which passed, and by 20 (24%) in 14 with one, which missed. Its 16 rates of abstraction are off threefold on average, which passed. Its 12 other rates are off twentyfold, and their changes between like cases by 106%, which missed. The worst are its only two of transition metals: Ti(NMe2)4 with NH3 is ten million times too slow, for no known reason, and Fe(CO)4 with H2, which changes spin, 20,000 times too fast. Its 20 activation energies are off by 7 kJ/mol (42%), which missed. In that order CCSD(T), which lacks that Ti case, is off by 6%, 16%, elevenfold, eightfold and 21%. Four more cases have no calculated rate. Nearly all the rates are of silanes and germanes, and none is of Mo, W, Ru, Rh or Ir, nor of an exchange between centres, a silylation, an addition to an oxo or a transfer of O.", "In 47 random cases with a rate, most of them small, a separate search from other random starts gave one over ten times higher in 1 (2%), by 300,000 times, and over ten times lower in 2.", "DFT refines only the potential's lowest saddle for a stage, unless that fails. "], "molecules": {"RhCl(CO)2": {"spin": "singlet", "charges_e": ["Rh +0.27"], "dipole_D": 3.4, "symmetry_number": 1}, "N2O": {"spin": "singlet", "reacting_bonds": ["N–O 1.18 Å, order 1.74"], "charges_e": ["N +0.22"], "dipole_D": 0.16, "symmetry_number": 1}, "RhOCl(CO)2": {"spin": "triplet", "other_spins_over_it_kJ_mol": {"singlet, as one determinant that mixes spins (⟨S²⟩ is 1.01 in ωB97M-V), so the pure spin's gap can be twice this": {"ωB97M-V": 29.0, "PW6B95-D3(BJ)": 28.9, "PBE0-D3(BJ)": 27.6, "r²SCAN-D4": 29.6}}, "reacting_bonds": ["Rh–O 1.78 Å, order 1.43"], "charges_e": ["Rh +0.32"], "dipole_D": 1.44, "symmetry_number": 2}, "N2": {"spin": "singlet", "dipole_D": 0.0, "symmetry_number": 2}}, "reaction_enthalpy_at_298_K_kJ_mol": {"ωB97M-V": -66.6, "PW6B95-D3(BJ)": -41.1, "PBE0-D3(BJ)": -19.6, "r²SCAN-D4": -31.3, "CCSD(T)": -69.3, "range": "49.7 kJ/mol, 109% of their mean size", "signs": "agree"}, "of_which_zero_point_kJ_mol": -11.2, "reaction_entropy_at_298_K_J_mol_K": 9.7, "ωB97M-V_reaction_free_energy_at_1_bar_kJ_mol": {"100 °C": -70.1, "200 °C": -71.2, "300 °C": -72.4, "400 °C": -73.6}, "paths": [{"whole_spin": "singlet", "tries": 584, "path": "The lowest found. A lower one may exist.", "stages": [{"saddle_between": "the reactants' complex and the products' complex, by descents in DFT", "imaginary_mode_cm-1": "1125i", "enthalpy_over_the_free_reactants_at_298_K_kJ_mol": {"ωB97M-V": 111.6, "PW6B95-D3(BJ)": 121.9, "PBE0-D3(BJ)": 131.8, "r²SCAN-D4": 97.5, "CCSD(T)": 88.6, "range": "43.2 kJ/mol, 39% of their mean size", "signs": "agree"}, "of_which_zero_point_kJ_mol": -7.2, "entropy_at_298_K_J_mol_K": -134.0, "parting": ["N–O 1.69 Å, order 0.45"], "forming": ["Rh–O 1.91 Å, order 0.78"], "charge_on_the_first_reactants_atoms_e": 0.03, "spin_on_them": -0.26, "structure_Å": "Rh 0.00 0.00 0.00; C -0.53 1.78 -0.39; O -0.91 2.82 -0.62; C 0.53 -0.31 -1.81; O 0.92 -0.52 -2.85; Cl 0.16 -2.24 0.40; N -0.47 -1.24 3.89; N -0.39 -0.85 2.87; O -0.04 0.45 1.85"}], "lowest_complexes_found": [{"what": "the reactants' complex", "enthalpy_over_the_free_reactants_at_298_K_kJ_mol": {"ωB97M-V": -60.4, "PW6B95-D3(BJ)": -58.2, "PBE0-D3(BJ)": -61.4, "r²SCAN-D4": -64.8, "range": "6.6 kJ/mol, 11% of their mean size", "signs": "agree"}, "entropy_at_298_K_J_mol_K": -145.7, "parting": ["N–O 1.17 Å, order 1.88"], "forming": ["Rh–O 4.35 Å, order 0.00"], "other_bonds_between_the_two": ["Rh–N 2.12 Å, order 0.22"], "charge_on_the_first_reactants_atoms_e": -0.14}]}, {"whole_spin": "triplet", "tries": 744, "path": "The lowest found. A lower one may exist.", "stages": [{"saddle_between": "the reactants' complex and an intermediate with both the old and the new bonds, by descents in DFT", "imaginary_mode_cm-1": "194i", "enthalpy_over_the_free_reactants_at_298_K_kJ_mol": {"ωB97M-V": 161.8, "PW6B95-D3(BJ)": 179.6, "PBE0-D3(BJ)": 184.9, "r²SCAN-D4": 173.6, "CCSD(T)": 187.8, "range": "26.0 kJ/mol, 15% of their mean size", "signs": "agree"}, "of_which_zero_point_kJ_mol": -4.9, "entropy_at_298_K_J_mol_K": -143.3, "parting": ["N–O 1.31 Å, order 1.15"], "forming": ["Rh–O 2.21 Å, order 0.47"], "other_bonds_between_the_two": ["Rh–N 2.36 Å, order 0.37"], "charge_on_the_first_reactants_atoms_e": 0.34, "spin_on_them": 1.02, "structure_Å": "Rh 0.00 0.00 0.00; C 1.91 0.41 0.24; O 2.99 0.67 0.38; C -1.93 -0.28 -0.24; O -3.04 -0.41 -0.37; Cl -0.29 2.13 -0.72; N 0.42 -2.32 -0.01; N 0.26 -2.27 1.15; O -0.01 -1.20 1.85"}]}], "rates": {"whole_spin": "singlet", "°C": [100, 200, 300, 400], "log10_rate_constant_cm3_per_molecule_and_s": {"ωB97M-V": [-28.7, -25.4, -23.2, -21.6], "PW6B95-D3(BJ)": [-30.1, -26.5, -24.1, -22.4], "PBE0-D3(BJ)": [-31.5, -27.6, -25.0, -23.2], "r²SCAN-D4": [-26.7, -23.8, -21.9, -20.5], "CCSD(T)": [-25.5, -22.9, -21.1, -19.8], "range": [6.0, 4.7, 3.9, 3.4]}, "ωB97M-V_log10_chance_per_collision": [-19.3, -16.0, -13.9, -12.3], "ωB97M-V_limited_at_300_°C_by": "a saddle", "ωB97M-V_tunnelling_factor_at_the_highest_saddle": [2.5, 1.7, 1.4, 1.3]}, "doubts": ["N2O's saddles are easily missed. In 49 such reactions of carbonyls, half as many tries again raised three rates (6%) by two to six powers of ten, so a far faster path may exist.", "Some of these results are doubtful; see the notes after them."], "notes_on_the_results": {"doubts": ["CCSD(T) is unsure for RhOCl(CO)2, whose T1 diagnostic is 0.046.", "In DFT the triplet path stops at an intermediate, and the rest of the way wasn't followed, so a higher saddle may have been missed.", "The rate is the singlet path's, which the products in their lowest spins can reach only by a change of spin. That crossing wasn't calculated, and can make it far slower, unless they can first form in that spin at little cost."]}, "run_times": ["search over shapes, conformers and spins, with the learned potential OrbMol-v2, 4 runs (2 to 7 atoms): 12 to 35 s each on 4 vCPUs (AMD EPYC, Intel Xeon).", "ωB97X-D3(BJ) relaxations and vibrations, and single points in four functionals, in PySCF, 2 runs (6 to 7 atoms): 1,873 to 3,065 s each on 16 vCPUs (AMD EPYC).", "ωB97X-D3(BJ) relaxations and vibrations, and single points in four functionals, in PySCF, 2 runs (2 to 3 atoms): 9 to 39 s each on 4 vCPUs (AMD EPYC).", "search for a reaction's path, with the learned potential OrbMol-v2, 6 runs (9 atoms): 347 to 663 s each on 16 vCPUs (AMD EPYC, Intel Xeon).", "ωB97X-D3(BJ) saddle search and vibrations, and single points in four functionals, in PySCF, 2 runs (9 atoms): 2,291 to 4,183 s each on 8 vCPUs (AMD EPYC).", "ωB97X-D3(BJ) relaxation of a complex, its vibrations, and single points in four functionals, in PySCF (9 atoms): 743 s on 8 vCPUs (AMD EPYC).", "CCSD(T) in a triple-zeta basis, and MP2 in that and a quadruple-zeta one, in PySCF, 2 runs (7 to 9 atoms): 2,958 to 3,106 s each on 16 vCPUs (AMD EPYC).", "CCSD(T) in a triple-zeta basis, and MP2 in that and a quadruple-zeta one, in PySCF (9 atoms): 7,288 s on 32 vCPUs (AMD EPYC).", "CCSD(T) in a triple-zeta basis, and MP2 in that and a quadruple-zeta one, in PySCF (6 atoms): 564 s on 8 vCPUs (AMD EPYC).", "CCSD(T) in a triple-zeta basis, and MP2 in that and a quadruple-zeta one, in PySCF, 2 runs (2 to 3 atoms): 11 to 19 s each on 4 vCPUs (AMD EPYC)."]}